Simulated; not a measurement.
{"material": "Pm-3n Mo₃Si(110) on F-43m AlAs(110)", "family": "metals on semiconductors and insulators", "design": {"substrate": "AlAs", "film": "Mo3Si", "fit": 1}, "method": "One abrupt interface between two stoichiometric slabs in vacuum, at 0 K, with the film strained to the substrate. Indices are on the axes of each space group's standard setting. Each crystal was relaxed beforehand in r²SCAN+rVV10 in VASP. The learned potential PET-MAD ranked its faces and endings, and with D3 chose the arrangement, and but for magnetic metals and some other magnets set the film's thinning and inner displacements and each slab's far face, which DFT holds as they are. r²SCAN+rVV10 in our DFT code (PAW, 480 eV, dipole correction) relaxed up to 6 Å on each side of the interface, and the same atoms of each slab alone, for up to three pairs of endings. The values are those of the pair with the highest work of separation less the cost of its two cuts, which is the potential's less what the bare slabs gain in DFT. Band edges are those of the unstrained bulk crystals in HSE06, plus any spin–orbit shift from r²SCAN in VASP, lined up by the atoms' potentials in each slab's middle, and followed to the interface along any field there.", "check_against_measurements": {"summary": "The barriers were compared with published measurements on 249 pairs, whatever face was measured and with a pair's two barriers related by its measured gap, and were 0.45 eV off for electrons and 0.53 for holes (root mean square), with the largest misses on wide gaps. Their differences between two substrates under one metal beat predicting none, though for electrons only narrowly without the gaps of over 5 eV, but those between two metals on one substrate didn't: they were 0.44 eV off against 0.38, though 70% of those measured at 0.2 eV or more had the right sign. The works were compared with those of 62 pairs, mostly from liquid drops on ceramics or glass and then raised by 28% (the median by which the solid metals' calculated surface energies exceed their liquids' measured surface tensions), and were 0.76 J/m² too high on average, most of all on nitrides, SiC and diamond, and their differences were worse than predicting none (1.04 against 0.54 J/m²). The dipole is unchecked. Where two metals' barriers were calculated to differ by 0.65 eV or more, the measured difference was typically a third of that, so a ranking of metals is the calculation's, and may not hold in real contacts. The 25 electron barriers that were calculated at 0.6 eV or less, with 1.5 eV or more for holes, were 0.5 eV too low on average. About a fifth of the library was added after this comparison: most of its magnets, ordered alloys and semimetals, every crystal of over 24 atoms, and those with Pr, Nd or a noble gas. Eleven electron barriers with those metals, seven of them Cr's, were then 0.77 eV off, or 0.43 without Cr on BN, which was 2.2 eV too low. Three more were stopped unfinished.", "properties": {"electron barrier": {"bar": "missed, with an error in a change of substrate of 0.63 eV, against a bar of 0.40 and 1.31 for predicting no change", "least_change_taken_as_resolved": "0.65 eV"}, "hole barrier": {"bar": "missed, with an error in a change of substrate of 0.80 eV, against a bar of 0.40 and 1.71 for predicting no change", "least_change_taken_as_resolved": "0.8 eV"}}, "failed": {"a barrier's change between two metals on one substrate": "an error of 0.44 eV, against a bar of 0.40 and 0.38 for predicting no change", "work of separation": "an error in a change of 1.04 J/m², against a bar of 0.45 and 0.54 for predicting no change"}}, "known_limit": "Against measurements of liquid metals on crystals with a gap, this method's works of separation did worse than predicting no change. They are those of ideal, clean faces, and can be many times the measured ones, above all on diamond, SiC and nitrides. Our DFT code often warns that a k-mesh, which is shifted off Γ, lacks the crystal's symmetry. For 107 bulk crystals with that warning, the HSE06 gaps were within 0.1 eV of VASP's. Its effect on the slabs is untested.", "warnings": ["Nothing tests how far the two crystals would react in time, or whether this interface could be grown. Other faces, endings or oxygen contents can give very different values."], "caution": "Some of these results are doubtful; see the notes after them.", "substrate": {"formula": "AlAs", "space_group": "F-43m", "lattice_lengths_A": [5.667, 5.667, 5.667], "face": "(110)", "cells_in_the_ending": 1, "outer_planes_before_relaxing": "AlAs, AlAs at 2.0 Å", "on_the_relaxed_bare_face": "each element's outermost atom lies at a depth of 0.0 Å for As and 0.7 Å for Al", "hse06_gap_eV": 1.98, "r2scan_rvv10_gap_without_spin_orbit_coupling_eV": 1.76, "spin_orbit_coupling_included": true, "bare_ionisation_energy_eV": 5.74, "bare_electron_affinity_eV": 3.76}, "film": {"formula": "Mo3Si", "space_group": "Pm-3n", "lattice_lengths_A": [4.884, 4.884, 4.884], "face": "(110)", "cells_in_the_ending": 1, "outer_planes_before_relaxing": "Mo₂, Mo₂ at 0.9 Å, Mo₂ at 1.7 Å, Si₂ at 2.6 Å", "on_the_relaxed_bare_face": "each element's outermost atom lies at a depth of 0.0 Å for Mo and 2.5 Å for Si", "note": "The lattice lengths are the unstrained crystal's, and the bare levels the strained film's.", "bare_work_function_eV": 3.89}, "fit": "2 cells of Mo₃Si(110) on 3 of AlAs(110), with [1-10] along [1-1-2], in 68.1 Å² and 118 atoms; the film is strained by +0.5% and +0.5% in the plane and −0.2% along its normal", "values": {"electron_barrier_eV": 0.83, "hole_barrier_eV": 1.15, "work_of_separation_J_per_m2": 3.02, "shortest_distance_across_A": 2.54, "interface_dipole_eV": -0.7}, "standard_errors": {}, "definitions": {"electron_barrier_eV": "The substrate's conduction edge less the Fermi level.", "hole_barrier_eV": "The Fermi level less the substrate's valence edge.", "work_of_separation_J_per_m2": "The energy to part the interface into two relaxed slabs, with the film still strained.", "shortest_distance_across_A": "The shortest distance between an atom of the substrate and one of the film.", "interface_dipole_eV": "How far joining raises the film's levels against the substrate's, from where a common vacuum level puts them."}, "search": ["the learned potential PET-MAD, with D3's dispersion, relaxed 32 placings of 3 pairs of endings, and has a work of separation of 3.29 J/m² for this one", "AlAs ends, before relaxing and in one cell of its face, in AlAs, AlAs at 2.0 Å", "Mo₃Si ends, before relaxing and in one cell of its face, in Mo₂, Mo₂ at 0.9 Å, Mo₂ at 1.7 Å, Si₂ at 2.6 Å"], "other_endings": ["in the same DFT with Mo₃Si ending in Si, Mo₂ at 0.9 Å, Mo₂ at 1.7 Å, Mo₂ at 2.6 Å (the cut goes through a plane of Si₂, and leaves it partly filled, with Si), which ranks 1.07 J/m² behind: electron barrier 0.67 eV, hole barrier 1.31 eV, dipole +0.19 eV and work of separation 1.94 J/m², with a bare work function of 4.62 eV for Mo₃Si and Si–As nearest across (its joined cell's furthest atom, of As, moved 1.58 Å; less sure, for a rearranged joined cell)"], "bonding": "shortest distance across 2.54 Å (Mo–As, the film's atom first); contacts within 1.17 times their covalent radii and 0.7 Å of both atoms' shortest: Mo–As 23.5 per nm² at 2.54–3.13 Å, Mo–Al 23.5 per nm² at 2.60–2.98 Å", "structure": {"cell_A": [[4.007, 5.667, 0.0], [-8.015, 5.667, 0.0], [0.0, 0.0, 43.2]], "symbols": "Al As Al As Al As Al As Al As Al As Al As Al As Al As Al As Al As Al As Al As Al As Al As Al As Al As Al As Al As Al As Al As Al As Al As Al As Al As Al As Al As Si Si Mo Mo Mo Mo Mo Mo Si Si Mo Mo Mo Mo Mo Mo Si Si Mo Mo Mo Mo Mo Mo Si Si Mo Mo Mo Mo Mo Mo Si Si Mo Mo Mo Mo Mo Mo Si Si Mo Mo Mo Mo Mo Mo Si Si Mo Mo Mo Mo Mo Mo Si Si Mo Mo Mo Mo Mo Mo", "substrate_atoms": 54, "positions_from_the_learned_potential_A": [[-4.01, 5.24, 7.28], [-2.01, 9.75, 6.6], [-2.0, 8.52, 8.72], [-4.01, 7.09, 8.84], [-4.01, 5.65, 10.84], [-2.0, 9.89, 10.8], [-2.0, 8.5, 12.82], [-4.01, 7.08, 12.82], [-4.01, 5.67, 14.83], [-6.01, 4.25, 14.83], [-2.0, 8.5, 16.83], [-4.01, 7.08, 16.83], [-4.03, 5.69, 18.83], [-5.98, 4.24, 18.78], [-1.95, 8.4, 20.66], [-3.96, 7.04, 20.88], [-5.01, 6.66, 23.13], [-6.05, 4.51, 22.44], [-4.01, 10.91, 7.28], [2.0, 4.08, 6.6], [2.0, 2.85, 8.72], [-0.0, 1.43, 8.84], [-4.01, 11.32, 10.84], [2.0, 4.22, 10.8], [2.0, 2.83, 12.82], [0.0, 1.42, 12.82], [0.0, 0.0, 14.83], [2.0, 4.25, 14.83], [2.0, 2.83, 16.83], [0.0, 1.42, 16.83], [-4.04, 11.2, 18.66], [1.99, 4.21, 18.95], [2.0, 2.84, 21.09], [0.02, 1.59, 20.27], [0.3, 0.92, 22.47], [2.59, 4.87, 22.99], [-0.0, 5.24, 7.28], [-2.01, 4.08, 6.6], [-2.0, 2.85, 8.72], [-0.0, 7.09, 8.84], [0.0, 5.65, 10.84], [-2.0, 4.22, 10.8], [-2.0, 2.83, 12.82], [-0.0, 7.08, 12.82], [-0.0, 5.67, 14.83], [-2.0, 4.25, 14.83], [-2.0, 2.83, 16.83], [0.0, 7.08, 16.83], [0.02, 5.69, 18.91], [-2.03, 4.32, 18.85], [-1.95, 2.87, 20.81], [0.13, 7.01, 21.12], [-1.07, 7.92, 23.24], [-1.16, 3.68, 23.09], [-1.14, 3.63, 36.6], [-1.04, 8.0, 36.6], [-3.53, 4.49, 36.02], [1.35, 7.15, 36.02], [-1.09, 5.82, 35.09], [-3.09, 7.24, 35.08], [-0.54, 8.73, 34.23], [-1.65, 2.91, 34.23], [0.91, 6.52, 33.41], [-3.09, 5.12, 33.41], [-1.59, 7.23, 32.55], [-0.59, 4.4, 32.55], [-3.1, 2.99, 31.68], [-5.1, 4.4, 31.68], [-2.6, 5.82, 30.82], [0.41, 5.82, 30.82], [-1.09, 3.69, 29.96], [-1.09, 7.94, 29.96], [-3.6, 4.39, 29.11], [1.42, 7.24, 29.1], [-1.09, 5.82, 28.24], [-3.1, 7.24, 28.26], [-0.59, 8.64, 27.41], [-1.58, 2.98, 27.39], [0.89, 6.51, 26.51], [-3.09, 5.12, 26.57], [-1.64, 7.18, 25.68], [-0.57, 4.45, 25.63], [-3.08, 2.98, 24.94], [-5.05, 4.42, 24.9], [-2.61, 5.68, 24.02], [0.48, 5.92, 23.89], [-5.14, 6.46, 36.6], [2.97, 5.17, 36.6], [0.48, 1.66, 36.02], [-2.65, 9.98, 36.02], [-5.1, 8.65, 35.09], [0.91, 4.4, 35.08], [3.47, 5.89, 34.23], [-5.65, 5.75, 34.23], [-3.1, 9.35, 33.41], [0.92, 2.29, 33.41], [2.41, 4.4, 32.55], [-4.6, 7.24, 32.55], [-7.1, 5.82, 31.68], [-1.09, 1.57, 31.68], [1.41, 2.99, 30.82], [-3.6, 8.65, 30.82], [-5.1, 6.53, 29.96], [2.91, 5.11, 29.96], [0.41, 1.56, 29.11], [-2.59, 10.07, 29.11], [-5.1, 8.66, 28.25], [0.91, 4.4, 28.24], [3.41, 5.81, 27.38], [-5.6, 5.83, 27.39], [-3.09, 9.34, 26.55], [0.93, 2.31, 26.53], [2.38, 4.39, 25.64], [-4.58, 7.28, 25.67], [-7.1, 5.81, 24.99], [-1.09, 1.56, 24.9], [1.26, 2.86, 23.91], [-3.6, 8.88, 24.0]], "relaxed_positions_A": [[-4.01, 5.24, 7.28], [-2.01, 9.75, 6.6], [-2.0, 8.52, 8.72], [-4.01, 7.09, 8.84], [-4.01, 5.65, 10.84], [-2.0, 9.89, 10.8], [-2.0, 8.5, 12.82], [-4.01, 7.08, 12.82], [-4.01, 5.67, 14.83], [-6.01, 4.25, 14.83], [-2.0, 8.5, 16.83], [-4.01, 7.08, 16.83], [-4.01, 5.69, 18.83], [-5.97, 4.24, 18.78], [-1.92, 8.37, 20.64], [-3.95, 7.04, 20.87], [-5.0, 6.68, 23.16], [-5.99, 4.46, 22.45], [-4.01, 10.91, 7.28], [2.0, 4.08, 6.6], [2.0, 2.85, 8.72], [-0.0, 1.43, 8.84], [-4.01, 11.32, 10.84], [2.0, 4.22, 10.8], [2.0, 2.83, 12.82], [0.0, 1.42, 12.82], [0.0, 0.0, 14.83], [2.0, 4.25, 14.83], [2.0, 2.83, 16.83], [0.0, 1.42, 16.83], [-4.04, 11.2, 18.68], [2.0, 4.19, 18.95], [2.0, 2.84, 21.12], [0.02, 1.61, 20.28], [0.36, 0.85, 22.45], [2.61, 4.94, 23.08], [-0.0, 5.24, 7.28], [-2.01, 4.08, 6.6], [-2.0, 2.85, 8.72], [-0.0, 7.09, 8.84], [0.0, 5.65, 10.84], [-2.0, 4.22, 10.8], [-2.0, 2.83, 12.82], [0.0, 7.08, 12.82], [0.0, 5.67, 14.83], [-2.0, 4.25, 14.83], [-2.0, 2.83, 16.83], [0.0, 7.08, 16.83], [0.04, 5.69, 18.91], [-2.01, 4.31, 18.84], [-1.97, 2.86, 20.82], [0.13, 6.99, 21.1], [-1.13, 7.9, 23.27], [-1.21, 3.73, 23.08], [-1.15, 3.65, 36.64], [-1.06, 8.02, 36.64], [-3.55, 4.51, 36.06], [1.34, 7.17, 36.06], [-1.11, 5.84, 35.13], [-3.11, 7.25, 35.13], [-0.56, 8.75, 34.27], [-1.66, 2.93, 34.27], [0.89, 6.54, 33.45], [-3.11, 5.14, 33.45], [-1.61, 7.25, 32.59], [-0.61, 4.42, 32.59], [-3.11, 3.01, 31.73], [-5.12, 4.42, 31.73], [-2.61, 5.84, 30.86], [0.39, 5.84, 30.86], [-1.11, 3.71, 30.0], [-1.11, 7.96, 30.0], [-3.61, 4.41, 29.15], [1.4, 7.26, 29.13], [-1.11, 5.84, 28.29], [-3.12, 7.25, 28.29], [-0.62, 8.66, 27.45], [-1.6, 3.02, 27.42], [0.86, 6.52, 26.53], [-3.11, 5.15, 26.58], [-1.67, 7.21, 25.73], [-0.6, 4.47, 25.67], [-3.11, 3.0, 24.97], [-5.08, 4.44, 24.93], [-2.62, 5.73, 24.04], [0.43, 5.93, 23.91], [-5.16, 6.48, 36.64], [2.95, 5.19, 36.64], [0.46, 1.68, 36.06], [-2.67, 10.0, 36.06], [-5.11, 8.67, 35.13], [0.9, 4.42, 35.13], [3.45, 5.91, 34.27], [-5.67, 5.77, 34.27], [-3.12, 9.37, 33.45], [0.9, 2.31, 33.45], [2.4, 4.42, 32.59], [-4.61, 7.26, 32.59], [-7.12, 5.84, 31.73], [-1.11, 1.59, 31.73], [1.39, 3.0, 30.86], [-3.62, 8.67, 30.86], [-5.12, 6.55, 30.0], [2.9, 5.13, 30.0], [0.39, 1.59, 29.13], [-2.61, 10.09, 29.15], [-5.12, 8.68, 28.29], [0.89, 4.42, 28.29], [3.38, 5.81, 27.41], [-5.61, 5.84, 27.42], [-3.11, 9.37, 26.58], [0.91, 2.34, 26.56], [2.35, 4.4, 25.65], [-4.6, 7.31, 25.72], [-7.12, 5.86, 25.0], [-1.11, 1.61, 24.91], [1.24, 2.86, 23.87], [-3.64, 8.88, 24.04]], "largest_force_eV_per_A": 0.024}, "notes_on_the_results": {"warnings": ["The joined cell has rearranged, moving an atom of Al in AlAs by 2.5 Å, and another search could end elsewhere.", "The crystals have begun to react or mix, and the values include that. These atoms have lost at least half of their shortest bonds to their own crystal, and are bonded to the other: 1 As of AlAs (from Al to Mo)."]}, "run_times": ["structure search with the learned potential PET-MAD and D3 (118 atoms): 197 s on 16 vCPUs (Intel Xeon).", "r²SCAN+rVV10 potentials and edges of a bulk crystal in our DFT code (2 atoms): 4 s on 16 vCPUs (AMD EPYC).", "HSE06 band edges of a bulk crystal in our DFT code (2 atoms): 6 s on 16 vCPUs (AMD EPYC).", "r²SCAN+rVV10 relaxation of a slab in our DFT code, 5 runs (54 to 118 atoms): 19 to 384 s each on 16 vCPUs (AMD EPYC, Intel Xeon).", "r²SCAN+rVV10 single point of a slab in our DFT code, 5 runs (54 to 118 atoms): 50 to 309 s each on 16 vCPUs (AMD EPYC, Intel Xeon)."]}